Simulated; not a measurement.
{"title": "Ordered monolayers of R–SH (R = dodecyl) on bare Ir(111)", "method": "Plane-wave PAW DFT in VASP 6.6.1, at 0 K with no vibrations. rev-vdW-DF2 relaxed the structures, and r²SCAN+rVV10, optB88-vdW and BEEF-vdW are single points on those. The three vdW-DFs use VASP's recommended PAW datasets at 500 eV, and r²SCAN+rVV10 harder ones at 600 eV. The single points have real-space projectors, a dipole correction and on a metal a finer mesh of k-points than the relaxations. Smearing is Gaussian, of 0.15 eV on a metal and otherwise 0.03, and energies are extrapolated to none. At each density, rigid molecules with extended chains were packed from random starts, the learned potential PET-MAD-S with D3 relaxed and varied the best of those, and DFT relaxed the lowest few. The free molecule is the lowest of up to four conformers, with its chain extended.", "known_errors": "This kind of calculation missed our marks against measured monolayers, each of which was compared at its measured density, or else at the one with the lowest energy per molecule. For 33 layers the change of work function was off by 0.5 to 0.6 eV (69 to 87%, by the functional), mostly too negative, which is about as poor as guessing one value. Only 8 of those were measured from a clean face, and there rev-vdW-DF2 was off by 0.4 eV (56%). The tilts of 22 were off by 23° (109%), mostly too large. The thicknesses of 13 were off by 18%, and the densities of 18 by 19%, both mostly too small. The energies are unchecked. A second, harder search of 55 random layers found a packing over 0.1 eV lower for 3 of them, by up to 0.3 eV (16%). It moved their changes of work function, which depend strongly on the packing, by about 0.14 eV (12%) on average, and by up to 1.6 eV. Finer k-points moved 16 layers' energies by at most 0.02 eV (0.3% on average). The layer is a perfect crystal with at most three molecules in its cell, on a flat face. So small a cell can space the heads unevenly, which overstates a layer's crowding. A real layer has disordered chains, domains and pinholes, and may rebuild the face, as thiolates do on Cu, Ag and Au by binding adatoms. The search started from the stated form of the head, with acidic protons free to move, so another form may be lower. No barrier to forming the layer, or to its falling apart, was calculated. The energies leave out the entropy that a gas loses on binding, and any solvent, so they don't by themselves say which density forms. ", "face": {"name": "bare Ir(111)", "made": "The slab was cut from the bulk crystal, with 4 atomic layers. The lowest 2 are held at the bulk's places. It keeps the lattice constants of r²SCAN+rVV10, and was relaxed again in each layer's own cell."}, "molecule": {"formula": "C₁₂H₂₆S", "smiles": "SCCCCCCCCCCCC", "R": "dodecyl"}, "equation": "R–SH → RS* + ½ H₂", "notation": "* marks what is on the face, and a negative energy is downhill from the clean face and the gas. A tilt is from the face's normal, and the thickness runs from the clean face's highest atom to each molecule's highest, both other than H, and is averaged over the cell's molecules. The change of work function is that of the vacuum level over the face, against that under the slab.", "layers": [{"molecules_per_nm²": 5.24, "area_per_molecule_Å²": 19.1, "molecules_in_the_cell": 1, "k_points": "10×10", "energy_of_the_equation_per_molecule_eV": {"rev-vdW-DF2": -2.51, "r²SCAN+rVV10": -2.63, "optB88-vdW": -2.82, "BEEF-vdW": -2.11}, "energy_per_area_in_rev-vdW-DF2_eV_per_nm²": -13.2, "change_of_work_function_eV": {"rev-vdW-DF2": -2.37, "r²SCAN+rVV10": -2.36, "optB88-vdW": -2.32, "BEEF-vdW": -2.19}, "work_function_of_the_clean_slab_eV": {"rev-vdW-DF2": 5.79, "r²SCAN+rVV10": 5.64, "optB88-vdW": 5.77, "BEEF-vdW": 5.72}, "tilt_of_each_tail_degrees": [3], "thickness_Å": 17.3, "gauche_bonds_within_the_cell's_tails": 0, "each_molecule's_bonds_to_the_face_Å": ["S–Ir 2.35, S–Ir 2.35, S–Ir 2.91"], "packings_relaxed_with_the_potential": 53, "DFT's_other_packings_above_it_eV_per_molecule": [0.02, 0.03]}, {"molecules_per_nm²": 4.49, "area_per_molecule_Å²": 22.3, "molecules_in_the_cell": 2, "k_points": "5×9", "energy_of_the_equation_per_molecule_eV": {"rev-vdW-DF2": -2.7, "r²SCAN+rVV10": -2.86, "optB88-vdW": -3.02, "BEEF-vdW": -2.1}, "energy_per_area_in_rev-vdW-DF2_eV_per_nm²": -12.1, "change_of_work_function_eV": {"rev-vdW-DF2": -2.12, "r²SCAN+rVV10": -2.1, "optB88-vdW": -2.07, "BEEF-vdW": -1.95}, "work_function_of_the_clean_slab_eV": {"rev-vdW-DF2": 5.78, "r²SCAN+rVV10": 5.64, "optB88-vdW": 5.77, "BEEF-vdW": 5.72}, "tilt_of_each_tail_degrees": [38, 38], "thickness_Å": 14.1, "gauche_bonds_within_the_cell's_tails": 0, "each_molecule's_bonds_to_the_face_Å": ["S–Ir 2.34, S–Ir 2.34", "S–Ir 2.34, S–Ir 2.37, S–Ir 2.95"], "packings_relaxed_with_the_potential": 80, "DFT's_other_packings_above_it_eV_per_molecule": [0.05, 0.2]}, {"molecules_per_nm²": 3.93, "area_per_molecule_Å²": 25.5, "molecules_in_the_cell": 1, "k_points": "8×9", "energy_of_the_equation_per_molecule_eV": {"rev-vdW-DF2": -2.73, "r²SCAN+rVV10": -2.89, "optB88-vdW": -3.03, "BEEF-vdW": -2.11}, "energy_per_area_in_rev-vdW-DF2_eV_per_nm²": -10.7, "change_of_work_function_eV": {"rev-vdW-DF2": -1.98, "r²SCAN+rVV10": -1.96, "optB88-vdW": -1.94, "BEEF-vdW": -1.83}, "work_function_of_the_clean_slab_eV": {"rev-vdW-DF2": 5.78, "r²SCAN+rVV10": 5.63, "optB88-vdW": 5.77, "BEEF-vdW": 5.71}, "tilt_of_each_tail_degrees": [46], "thickness_Å": 12.7, "gauche_bonds_within_the_cell's_tails": 0, "each_molecule's_bonds_to_the_face_Å": ["S–Ir 2.34, S–Ir 2.35, S–Ir 3.00"], "packings_relaxed_with_the_potential": 58, "DFT's_other_packings_above_it_eV_per_molecule": [0.03, 0.07]}], "between_the_densities": {"molecules_per_nm²_with_the_lowest_energy_per_molecule": {"rev-vdW-DF2": 3.93, "r²SCAN+rVV10": 3.93, "optB88-vdW": 3.93, "BEEF-vdW": 5.24}, "one_density_is_within_0.05_eV_of_the_lowest_in_every_method": true, "energy_of_each_added_molecule_eV": {"from 3.93 to 4.49 per nm²": {"rev-vdW-DF2": -2.5, "r²SCAN+rVV10": -2.6, "optB88-vdW": -3.0, "BEEF-vdW": -2.1}, "from 4.49 to 5.24 per nm²": {"rev-vdW-DF2": -1.4, "r²SCAN+rVV10": -1.2, "optB88-vdW": -1.6, "BEEF-vdW": -2.2}}, "note": "An added molecule's energy is a small difference between two layers, which magnifies their errors several times."}, "structure_of_one_layer": {"molecules_per_nm²": 4.49, "cell_Å": [[-9.488, -2.348, 0.0], [0.0, -4.695, 0.0], [0.0, 0.0, 42.0]], "atoms_Å": ["Ir -2.71 -3.13 1.00 held", "Ir -1.36 -3.91 3.21 held", "Ir 0.01 -4.70 5.42", "Ir -8.16 -3.14 7.71", "Ir 0.00 -3.13 1.00 held", "Ir -8.13 -6.26 3.21 held", "Ir -6.78 -2.33 5.44", "Ir -5.42 -3.08 7.58", "Ir -1.36 -0.78 1.00 held", "Ir 0.00 -1.57 3.21 held", "Ir -8.13 -4.69 5.42", "Ir -6.78 -5.47 7.73", "Ir -6.78 -5.48 1.00 held", "Ir -5.42 -1.57 3.21 held", "Ir -4.07 -2.33 5.44", "Ir -2.68 -3.15 7.72", "Ir -8.13 -3.13 1.00 held", "Ir -6.78 -3.91 3.21 held", "Ir -5.43 -4.69 5.44", "Ir -4.05 -5.48 7.71", "Ir -5.42 -3.13 1.00 held", "Ir -4.07 -3.91 3.21 held", "Ir -2.72 -4.69 5.42", "Ir -1.33 -0.82 7.57", "Ir -4.07 -5.48 1.00 held", "Ir -2.71 -1.57 3.21 held", "Ir -1.37 -2.36 5.42", "Ir -0.03 -3.17 7.59", "S -3.45 -4.26 9.63", "C -2.18 -5.17 10.62", "C -1.35 -4.25 11.49", "C -0.59 -5.06 12.55", "C 0.29 -4.20 13.46", "C 0.97 -5.00 14.57", "C 1.85 -4.14 15.49", "C 2.54 -4.94 16.59", "C 3.42 -4.08 17.50", "C 4.12 -4.89 18.59", "C 4.99 -4.04 19.52", "C 5.69 -4.85 20.61", "C 6.53 -3.99 21.55", "H -1.55 -5.79 9.95", "H -2.79 -5.87 11.22", "H -1.99 -3.51 11.99", "H -0.64 -3.69 10.85", "H -1.32 -5.62 13.17", "H 0.03 -5.83 12.05", "H 1.05 -3.69 12.84", "H -0.32 -3.40 13.91", "H 0.20 -5.52 15.17", "H 1.59 -5.80 14.12", "H 1.23 -3.35 15.94", "H 2.61 -3.62 14.88", "H 3.16 -5.74 16.13", "H 1.78 -5.46 17.20", "H 4.17 -3.55 16.89", "H 2.80 -3.29 17.97", "H 4.75 -5.67 18.13", "H 3.36 -5.43 19.20", "H 4.36 -3.25 19.99", "H 5.75 -3.50 18.92", "H 6.32 -5.62 20.14", "H 4.93 -5.40 21.20", "H 5.90 -3.25 22.08", "H 7.30 -3.43 20.99", "H 7.05 -4.60 22.31", "S -7.70 -4.40 9.63", "C -6.60 -3.40 10.72", "C -6.00 -4.22 11.85", "C -5.11 -3.34 12.75", "C -4.39 -4.12 13.84", "C -3.50 -3.24 14.72", "C -2.78 -4.01 15.83", "C -1.91 -3.12 16.71", "C -1.20 -3.88 17.83", "C -0.35 -2.99 18.73", "C 0.34 -3.75 19.86", "C 1.20 -2.87 20.77", "C 1.92 -3.66 21.86", "H -7.26 -2.60 11.11", "H -5.82 -2.91 10.11", "H -5.40 -5.05 11.42", "H -6.80 -4.69 12.46", "H -4.37 -2.83 12.11", "H -5.73 -2.55 13.20", "H -5.13 -4.65 14.48", "H -3.77 -4.92 13.38", "H -2.76 -2.72 14.09", "H -4.12 -2.44 15.17", "H -2.16 -4.80 15.38", "H -3.53 -4.53 16.46", "H -2.54 -2.32 17.16", "H -1.16 -2.59 16.09", "H -1.95 -4.41 18.45", "H -0.56 -4.67 17.39", "H -0.99 -2.19 19.16", "H 0.41 -2.47 18.12", "H 0.97 -4.55 19.43", "H -0.42 -4.27 20.48", "H 0.56 -2.09 21.23", "H 1.94 -2.32 20.15", "H 2.58 -4.43 21.42", "H 1.21 -4.17 22.51", "H 2.55 -3.01 22.49"]}, "run_times": ["rev-vdW-DF2 relaxation of a molecule in VASP, with the learned potential PET-MAD-S choosing the steps, 2 runs (39 atoms): 254 to 431 s each on 32 vCPUs (AMD EPYC).", "single points of a molecule in VASP, in rev-vdW-DF2, optB88-vdW, BEEF-vdW (39 atoms): 370 s on 32 vCPUs (AMD EPYC).", "single points of a molecule in VASP, in r²SCAN+rVV10 (39 atoms): 375 s on 32 vCPUs (AMD EPYC).", "rev-vdW-DF2 relaxation of a molecule in VASP, with the learned potential PET-MAD-S choosing the steps (2 atoms): 160 s on 8 vCPUs (AMD EPYC).", "single points of a molecule in VASP, in rev-vdW-DF2, optB88-vdW, BEEF-vdW (2 atoms): 206 s on 8 vCPUs (AMD EPYC).", "single points of a molecule in VASP, in r²SCAN+rVV10 (2 atoms): 183 s on 8 vCPUs (AMD EPYC).", "search over packings with the learned potential PET-MAD-S and D3, 2 runs (50 to 54 atoms): 273 to 299 s each on 16 vCPUs (AMD EPYC).", "rev-vdW-DF2 relaxation in VASP, with the learned potential PET-MAD-S choosing the steps, 10 runs (12 to 50 atoms): 561 to 12,199 s each on 16 vCPUs (AMD EPYC, Intel Xeon).", "single points in VASP, in rev-vdW-DF2, optB88-vdW, BEEF-vdW, 5 runs (12 to 50 atoms): 1,481 to 3,554 s each on 16 vCPUs (AMD EPYC).", "single points in VASP, in r²SCAN+rVV10, 6 runs (12 to 104 atoms): 1,293 to 6,701 s each on 32 vCPUs (AMD EPYC, Intel Xeon).", "single points in VASP, in rev-vdW-DF2, with spin (50 atoms): 1,136 s on 16 vCPUs (AMD EPYC).", "search over packings with the learned potential PET-MAD-S and D3 (104 atoms): 627 s on 32 vCPUs (AMD EPYC).", "rev-vdW-DF2 relaxation in VASP, with the learned potential PET-MAD-S choosing the steps, 6 runs (54 to 104 atoms): 1,750 to 8,380 s each on 32 vCPUs (AMD EPYC).", "single points in VASP, in rev-vdW-DF2, optB88-vdW, BEEF-vdW, 3 runs (54 to 104 atoms): 1,400 to 4,733 s each on 32 vCPUs (AMD EPYC).", "single points in VASP, in rev-vdW-DF2, with spin, 2 runs (54 to 104 atoms): 461 to 1,056 s each on 32 vCPUs (AMD EPYC, Intel Xeon)."]}